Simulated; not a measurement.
{"subject": "Segregation of B to the Σ11 (113)[1-10] symmetric tilt boundary of Ag (fcc)", "series": ["Guests at the Σ11 (113)[1-10] symmetric tilt boundary of Ag (fcc), in which the guest changes", "B at the grain boundaries of Ag (fcc), in which the boundary changes", "B at the Σ11 (113)[1-10] symmetric tilt boundary of fcc metals, in which the host changes"], "method": "Plane-wave PAW r²SCAN, at a cutoff of 420 eV, with no spin–orbit coupling, zero-point energy or entropy. The periodic cell has 110 sites and one guest for every 0.70 nm² of the boundary, 8.7 Å from its images. Its size is fixed, and its second boundary, whose atoms are held, is 13.8 Å away. The learned potential PET-MAD proposed forms at the boundary from 46 starts. r²SCAN relaxed 6 of those forms, mostly the likeliest to be lowest. The perfect crystal, in a cell of 108 sites, was searched likewise. The starts had the guest both on sites and in holes, and an atom that it replaces goes to the perfect crystal. A guest beside a vacancy wasn't tried, and a large one may lie lower there. Relaxations ran to 0.015 eV/Å, looser than the program's default, on 6 k-points with a Gaussian smearing of 0.25 eV. Each energy is a single point on 30 k-points, at a smearing of 0.15 eV, with a search for lower electronic states, extrapolated to no smearing. In those the program solves a few k-points and interpolates to the rest, which isn't its default, and the search's trials take a coarser mesh. The other cells' meshes are about as dense. The other methods are such single points on r²SCAN's lowest structures, scaled to their own volume of Ag: PBEsol (330 eV, lengths × 0.9869) and RPBE (330 eV, lengths × 1.0255). Neighbours are an element's atoms up to 1.25 times as far as its nearest. A segregation energy is a form's energy less that of the guest's lowest form in the perfect crystal, so a negative one means that the boundary binds it. Whether the guest would dissolve or precipitate isn't tested.", "known_errors": "In our tests on 14 cases in metals, twice the area moved the lowest segregation energy by 0.04 eV on average (6% of the mean size, and at most 0.20 eV), and the change in the work of separation by 0.05 eV on average (5% of the mean size, and at most 0.39 eV). Harder searches on other potentials found a form over 0.05 eV lower, in the bulk or at the boundary, in none of 40 random cases, and on the faces in 1 of 40.", "lab_check": "This sort missed its lab check, of segregation energies in metals. Differences between guests' enthalpies in one metal were off by 0.43 eV, or 139% of their measured size. The median of three of our higher-energy boundaries stood for a polycrystal. Ours is the lowest site's energy at 0 K, while a measurement is made hot, and averages over many sites.", "clean_boundary": {"method": "r²SCAN", "crystal": "fcc", "sigma": 11, "disorientation_deg": 50.48, "energy_J_m2": 0.181, "excess_volume_A": 0.16, "work_of_separation_J_m2": 1.95, "roomiest_hole_radius_A": 2.21, "roomiest_hole_radius_in_the_bulk_A": 2.05, "repeat_in_coincidence_cells": 1, "found_by": "A search of 4,305 trials on interatomic potentials, ranked by the learned PET-MAD, varied the grains' slide, the boundary's number of atoms and its repeat, at the crystal's composition. r²SCAN relaxed the lowest candidates, and this is the lowest of those that ended soundly, or the simplest that ties with it."}, "in_the_perfect_crystal": [{"form": "interstitial", "r²SCAN": {"nearest_site_of_the_clean_cell_A": 2.05, "guest_to_neighbours_A": {"Ag": [2.18, 2.18, 2.18, 2.18, 2.18, 2.18]}, "guest_Voronoi_volume_A3": 10.3, "largest_move_of_the_host_A": 0.13, "guest_Bader_charge_e": -0.02}}, {"form": "in place of Ag", "r²SCAN": {"site_without_the_guest": {"neighbours": "12 Ag at a mean 2.90 Å", "Voronoi_volume_A3": 17.3}, "guest_off_that_site_A": 1.48, "guest_to_neighbours_A": {"Ag": [2.19, 2.19, 2.19, 2.19, 2.62]}, "guest_Voronoi_volume_A3": 15.0, "largest_move_of_the_host_A": 0.07, "guest_Bader_charge_e": -0.05, "above_the_lowest_eV": 0.76}}], "at_the_boundary": [{"form": "interstitial, on the plane", "such_places_per_nm2": 7.16, "r²SCAN": {"nearest_site_of_the_clean_cell_A": 2.2, "guest_to_neighbours_A": {"Ag": [2.27, 2.27, 2.28, 2.28, 2.28, 2.28, 2.81, 2.81]}, "guest_Voronoi_volume_A3": 11.1, "largest_move_of_the_host_A": 0.07, "guest_Bader_charge_e": -0.13, "segregation_energy_eV": -0.52}}, {"form": "interstitial, 1.8 Å from the plane", "such_places_per_nm2": 14.31, "r²SCAN": {"nearest_site_of_the_clean_cell_A": 2.01, "guest_to_neighbours_A": {"Ag": [2.17, 2.17, 2.18, 2.19, 2.19, 2.24]}, "guest_Voronoi_volume_A3": 10.6, "largest_move_of_the_host_A": 0.18, "guest_Bader_charge_e": -0.03, "segregation_energy_eV": -0.04}}, {"form": "interstitial, 3.2 Å from the plane", "such_places_per_nm2": 14.31, "r²SCAN": {"nearest_site_of_the_clean_cell_A": 2.02, "guest_to_neighbours_A": {"Ag": [2.17, 2.18, 2.18, 2.18, 2.19, 2.19]}, "guest_Voronoi_volume_A3": 10.4, "largest_move_of_the_host_A": 0.17, "guest_Bader_charge_e": -0.02, "segregation_energy_eV": 0.05}}, {"form": "interstitial, 4.4 Å from the plane", "such_places_per_nm2": 14.31, "r²SCAN": {"nearest_site_of_the_clean_cell_A": 2.03, "guest_to_neighbours_A": {"Ag": [2.17, 2.17, 2.18, 2.18, 2.2, 2.2]}, "guest_Voronoi_volume_A3": 10.4, "largest_move_of_the_host_A": 0.16, "guest_Bader_charge_e": -0.02, "segregation_energy_eV": 0.07}}, {"form": "off its site, on the plane, with one Ag site (the roomiest) left empty 2.2 Å away", "such_places_per_nm2": 7.16, "r²SCAN": {"site_without_the_guest": {"neighbours": "12 Ag at a mean 2.94 Å", "Voronoi_volume_A3": 18.3}, "guest_off_that_site_A": 2.17, "guest_to_neighbours_A": {"Ag": [2.23, 2.25, 2.25, 2.31, 2.32, 2.69, 2.72]}, "guest_Voronoi_volume_A3": 14.3, "largest_move_of_the_host_A": 0.11, "guest_Bader_charge_e": -0.1, "segregation_energy_eV": 0.5}}, {"form": "in place of Ag, 2.4 Å from the plane", "such_places_per_nm2": 14.31, "r²SCAN": {"site_without_the_guest": {"neighbours": "11 Ag at a mean 2.89 Å", "Voronoi_volume_A3": 17.8}, "guest_off_that_site_A": 1.21, "guest_to_neighbours_A": {"Ag": [2.27, 2.27, 2.29, 2.29, 2.29, 2.29]}, "guest_Voronoi_volume_A3": 11.6, "largest_move_of_the_host_A": 1.17, "guest_Bader_charge_e": -0.11, "segregation_energy_eV": 0.57}}], "lowest_form": {"segregation_energy_eV": {"r²SCAN": -0.52, "PBEsol": -0.64, "RPBE": -0.37}, "agreement": "The methods agree on the sign. In r²SCAN, PBEsol and RPBE the boundary binds the guest. They span 0.27 eV, or 42% of the largest."}, "cohesion": {"method": "The cell is parted at the weakest cut that was found for the clean boundary (others may be as weak) by 13 Å of vacuum, with a dipole correction, and relaxed. The change in the work of separation is the guest's energy on the faces less that in its lowest form at the boundary (Rice and Wang's measure), so a positive one strengthens it and a negative one embrittles it. This is ideal brittle parting, with no plasticity, and it matters only as far as the guest gathers there. r²SCAN relaxed 3 of the potential's forms on the faces.", "lab_check": "This sort passed its lab check, of the sign of a guest's effect on cohesion in metals. Most of those measurements are loose, and the size of the change is unchecked.", "with_the_guest_in_its_lowest_form_on_or_just_under_either_face": {"form": "added, 0.2 Å beneath the outermost plane of a face", "r²SCAN": {"guest_to_neighbours_A": {"Ag": [2.15, 2.15, 2.16, 2.16, 2.43]}, "largest_move_of_the_host_A": 0.15, "guest_Bader_charge_e": -0.02, "change_in_work_function_eV": 0.15, "segregation_energy_eV": -0.23}, "change_in_work_of_separation_eV_per_guest": {"r²SCAN": 0.29, "PBEsol": 0.39, "RPBE": 0.3}, "at_this_coverage": {"r²SCAN": {"J_m2": 0.07, "percent_of_the_clean_work": 3.4}}, "agreement": "The methods agree on the sign. In r²SCAN, PBEsol and RPBE it raises the work of separation of the boundary. They span 0.10 eV, or 26% of the largest."}, "with_the_guest_left_where_that_cut_finds_it": "the same form"}, "structure": {"about": "The lowest form at the boundary, relaxed in r²SCAN, in Å, from the guest outwards. The boundary is normal to z.", "cell": [[7.257, 4.814, 0.0], [-7.257, 4.814, 0.0], [0.0, 0.0, 27.546]], "atoms": "B 0.00 0.00 0.00; Ag -1.50 1.70 0.00; Ag 1.50 1.70 0.00; Ag -1.50 -0.99 1.40; Ag -1.50 -0.99 -1.40; Ag 1.50 -0.99 1.40; Ag 1.50 -0.99 -1.40; Ag 0.00 1.23 -2.52; Ag 0.00 1.23 2.53; Ag 0.00 -3.20 0.00; Ag -2.92 1.24 2.55; Ag 2.93 1.24 2.55; Ag -2.92 1.24 -2.55; Ag 2.93 1.24 -2.55; Ag 0.00 -1.41 3.84; Ag 0.00 -1.41 -3.84; Ag 0.00 3.86 1.37; Ag 0.00 3.86 -1.38; Ag -1.45 -3.59 2.55; Ag -1.45 -3.59 -2.55; Ag 1.45 -3.59 2.55; Ag 1.45 -3.59 -2.55; Ag -4.36 1.63 0.00; Ag 4.36 1.63 0.00; Ag -4.37 -0.97 1.38; Ag -4.37 -0.97 -1.38; Ag 4.37 -0.97 1.38; Ag 4.37 -0.97 -1.38; Ag -2.91 -1.40 3.84; Ag 2.91 -1.40 3.84; Ag -2.91 -1.40 -3.84; Ag 2.91 -1.40 -3.84; Ag -1.45 0.79 5.02; Ag 1.45 0.79 5.02; Ag -1.45 0.79 -5.02; Ag 1.45 0.79 -5.02; Ag -1.44 3.41 3.83; Ag 1.45 3.41 3.83; Ag -1.44 3.41 -3.83; Ag 1.45 3.41 -3.83; Ag 0.00 -4.02 5.04; Ag 0.00 -4.02 -5.04; Ag -4.36 0.79 5.04; Ag 4.36 0.79 5.04; Ag -4.36 0.79 -5.04; Ag 4.36 0.79 -5.04; Ag -1.45 -1.84 6.29; Ag 1.45 -1.84 6.29; Ag -1.45 -1.83 -6.30; Ag 1.45 -1.83 -6.30; Ag 0.00 2.98 6.29; Ag 0.00 2.98 -6.30; Ag 0.00 0.36 7.50; Ag 0.00 0.36 -7.50; Ag -4.36 -1.84 6.30; Ag 4.36 -1.84 6.30; Ag -4.36 -1.84 -6.30; Ag 4.36 -1.84 -6.30; Ag -2.90 0.35 7.50; Ag 2.90 0.35 7.50; Ag -2.90 0.36 -7.51; Ag 2.90 0.36 -7.51; Ag 0.00 -2.28 8.77; Ag 0.00 -2.28 -8.77; Ag -1.45 2.53 8.76; Ag 1.45 2.53 8.76; Ag -1.45 2.54 -8.77; Ag 1.45 2.54 -8.77; Ag -5.81 0.35 7.50; Ag 5.81 0.35 7.50; Ag -5.81 0.35 -7.51; Ag 5.81 0.35 -7.51; Ag -2.90 -2.28 8.76; Ag 2.90 -2.28 8.76; Ag -2.90 -2.28 -8.77; Ag 2.90 -2.28 -8.77; Ag -1.45 -0.08 9.96; Ag 1.45 -0.08 9.96; Ag -1.45 -0.08 -9.97; Ag 1.45 -0.08 -9.97; Ag -4.35 -0.08 9.96; Ag 4.36 -0.08 9.96; Ag -4.35 -0.08 -9.96; Ag 4.36 -0.08 -9.96; Ag 0.00 4.73 9.96; Ag 0.00 4.73 -9.97; Ag 0.00 2.10 11.25; Ag 0.00 2.10 -11.26; Ag -1.45 -2.71 11.25; Ag 1.45 -2.71 11.25; Ag -1.45 -2.71 -11.26; Ag 1.45 -2.71 -11.26; Ag -2.90 2.10 11.25; Ag 2.90 2.10 11.25; Ag -2.90 2.10 -11.26; Ag 2.90 2.10 -11.26; Ag 0.00 -0.51 12.40; Ag 0.00 -0.51 -12.41; Ag -2.90 -0.51 12.40; Ag 2.90 -0.51 12.40; Ag -2.90 -0.51 -12.41; Ag 2.90 -0.51 -12.41; Ag -5.80 -0.51 12.40; Ag 5.81 -0.51 12.40; Ag -5.80 -0.51 -12.41; Ag 5.81 -0.51 -12.41; Ag -1.45 1.69 13.77; Ag 1.45 1.69 13.77; Ag 0.00 -3.13 13.77; Ag -4.35 1.69 13.77; Ag 4.35 1.69 13.77"}, "run_times": ["relaxations with the learned potential PET-MAD, which propose the guest's sites, 4 runs (108 to 110 atoms): 121 to 246 s each on 16 vCPUs (AMD EPYC, Intel Xeon).", "r²SCAN relaxation, 13 runs (108 to 111 atoms): 103 to 609 s each on 8 vCPUs (AMD EPYC, AMD EPYC 9755, Intel Xeon, Intel Xeon 6975P-C).", "r²SCAN single point, with a search for lower electronic states, in the DFT code (108 atoms): 31 s on one H200.", "r²SCAN single point, with a search for lower electronic states, in the DFT code, 3 runs (108 to 110 atoms): 228 to 654 s each on 16 vCPUs (AMD EPYC, Intel Xeon, Intel Xeon 6975P-C).", "PBEsol stresses of the perfect crystal, for its lattice, in the DFT code (1 atoms): 7 s on 16 vCPUs (AMD EPYC).", "PBEsol single point, with a search for lower electronic states, in the DFT code, 5 runs (109 to 111 atoms): 17 to 23 s each on one H100.", "PBEsol single point, with a search for lower electronic states, in the DFT code (108 atoms): 17 s on one H200.", "RPBE stresses of the perfect crystal, for its lattice, in the DFT code (1 atoms): 5 s on 16 vCPUs (AMD EPYC).", "RPBE single point, with a search for lower electronic states, in the DFT code, 5 runs (109 to 111 atoms): 18 to 31 s each on one H100.", "RPBE single point, with a search for lower electronic states, in the DFT code (108 atoms): 14 s on one H200.", "r²SCAN single point, with a search for lower electronic states, in the DFT code, 8 runs (110 to 111 atoms): 36 to 47 s each on one H100.", "r²SCAN relaxation, 5 runs (109 to 111 atoms): 13 to 19 s each on one H100."]}